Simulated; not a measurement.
{"material": "P6₃/mmc Zr(10-10) on I4/m Ga₂Te₅(100)", "family": "metals on semiconductors and insulators", "design": {"substrate": "Ga2Te5", "film": "Zr", "fit": 1}, "method": "One abrupt interface between two stoichiometric slabs in vacuum, at 0 K, with the film strained to the substrate. Indices are on the axes of each space group's standard setting. Each crystal was relaxed beforehand in r²SCAN+rVV10 in VASP. The learned potential PET-MAD ranked its faces and endings, and with D3 chose the arrangement, and but for magnetic metals and some other magnets set the film's thinning and inner displacements and each slab's far face, which DFT holds as they are. r²SCAN+rVV10 in our DFT code (PAW, 480 eV, dipole correction) relaxed up to 6 Å on each side of the interface, and the same atoms of each slab alone, for up to three pairs of endings. The values are those of the pair with the highest work of separation less the cost of its two cuts, which is the potential's less what the bare slabs gain in DFT. Band edges are those of the unstrained bulk crystals in HSE06, plus any spin–orbit shift from r²SCAN in VASP, lined up by the atoms' potentials in each slab's middle, and followed to the interface along any field there.", "check_against_measurements": {"summary": "The barriers were compared with published measurements on 249 pairs, whatever face was measured and with a pair's two barriers related by its measured gap, and were 0.45 eV off for electrons and 0.53 for holes (root mean square), with the largest misses on wide gaps. Their differences between two substrates under one metal beat predicting none, though for electrons only narrowly without the gaps of over 5 eV, but those between two metals on one substrate didn't: they were 0.44 eV off against 0.38, though 70% of those measured at 0.2 eV or more had the right sign. The works were compared with those of 62 pairs, mostly from liquid drops on ceramics or glass and then raised by 28% (the median by which the solid metals' calculated surface energies exceed their liquids' measured surface tensions), and were 0.76 J/m² too high on average, most of all on nitrides, SiC and diamond, and their differences were worse than predicting none (1.04 against 0.54 J/m²). The dipole is unchecked. Where two metals' barriers were calculated to differ by 0.65 eV or more, the measured difference was typically a third of that, so a ranking of metals is the calculation's, and may not hold in real contacts. The 25 electron barriers that were calculated at 0.6 eV or less, with 1.5 eV or more for holes, were 0.5 eV too low on average. About a fifth of the library was added after this comparison: most of its magnets, ordered alloys and semimetals, every crystal of over 24 atoms, and those with Pr, Nd or a noble gas. Eleven electron barriers with those metals, seven of them Cr's, were then 0.77 eV off, or 0.43 without Cr on BN, which was 2.2 eV too low. Three more were stopped unfinished.", "properties": {"electron barrier": {"bar": "missed, with an error in a change of substrate of 0.63 eV, against a bar of 0.40 and 1.31 for predicting no change", "least_change_taken_as_resolved": "0.65 eV"}, "hole barrier": {"bar": "missed, with an error in a change of substrate of 0.80 eV, against a bar of 0.40 and 1.71 for predicting no change", "least_change_taken_as_resolved": "0.8 eV"}}, "failed": {"a barrier's change between two metals on one substrate": "an error of 0.44 eV, against a bar of 0.40 and 0.38 for predicting no change", "work of separation": "an error in a change of 1.04 J/m², against a bar of 0.45 and 0.54 for predicting no change"}}, "known_limit": "Against measurements of liquid metals on crystals with a gap, this method's works of separation did worse than predicting no change. They are those of ideal, clean faces, and can be many times the measured ones, above all on diamond, SiC and nitrides.", "warnings": ["Nothing tests how far the two crystals would react in time, or whether this interface could be grown. Other faces, endings or oxygen contents can give very different values."], "caution": "Some of these results are doubtful; see the notes after them.", "substrate": {"formula": "Ga2Te5", "space_group": "I4/m", "lattice_lengths_A": [8.016, 8.016, 6.861], "face": "(100)", "cells_in_the_ending": 1, "outer_planes_before_relaxing": "Te₂, Ga₂Te at 1.5 Å, Te₂ at 2.9 Å", "on_the_relaxed_bare_face": "each element's outermost atom lies at a depth of 0.0 Å for Te and 1.4 Å for Ga", "hse06_gap_eV": 1.5, "r2scan_rvv10_gap_without_spin_orbit_coupling_eV": 1.18, "spin_orbit_coupling_included": true, "bare_ionisation_energy_eV": 5.9, "bare_electron_affinity_eV": 4.4}, "film": {"formula": "Zr", "space_group": "P6_3/mmc", "lattice_lengths_A": [3.236, 3.236, 5.14], "face": "(10-10)", "cells_in_the_ending": 1, "outer_planes_before_relaxing": "Zr, Zr at 0.9 Å, Zr at 2.8 Å", "note": "The lattice lengths are the unstrained crystal's, and the bare levels the strained film's.", "bare_work_function_eV": 3.68}, "fit": "7 cells of Zr(10-10) on 2 of Ga₂Te₅(100), with [1-21-1] along [01-1], in 110.0 Å² and 154 atoms; the film is strained by −1.2% and −4.4% in the plane and +2.9% along its normal", "values": {"electron_barrier_eV": 1.16, "hole_barrier_eV": 0.34, "work_of_separation_J_per_m2": 2.89, "shortest_distance_across_A": 2.75, "interface_dipole_eV": -1.88}, "standard_errors": {}, "definitions": {"electron_barrier_eV": "The substrate's conduction edge less the Fermi level.", "hole_barrier_eV": "The Fermi level less the substrate's valence edge.", "work_of_separation_J_per_m2": "The energy to part the interface into two relaxed slabs, with the film still strained.", "shortest_distance_across_A": "The shortest distance between an atom of the substrate and one of the film.", "interface_dipole_eV": "How far joining raises the film's levels against the substrate's, from where a common vacuum level puts them."}, "search": ["the learned potential PET-MAD, with D3's dispersion, relaxed 32 placings, and has a work of separation of 2.97 J/m² for this one", "Ga₂Te₅ ends, before relaxing and in one cell of its face, in Te₂, Ga₂Te at 1.5 Å, Te₂ at 2.9 Å", "Zr ends, before relaxing and in one cell of its face, in Zr, Zr at 0.9 Å, Zr at 2.8 Å"], "other_endings": [], "bonding": "shortest distance across 2.75 Å (Zr–Te, the film's atom first); contacts within 1.17 times their covalent radii and 0.7 Å of both atoms' shortest: Zr–Te 29.1 per nm² at 2.75–3.29 Å, Zr–Ga 6.4 per nm² at 2.82–3.38 Å", "structure": {"cell_A": [[6.861, 8.016, 0.0], [-6.861, 8.016, 0.0], [0.0, 0.0, 50.4]], "symbols": "Te Te Ga Ga Te Te Te Te Te Ga Ga Te Te Te Te Te Ga Ga Te Te Te Te Te Ga Ga Te Te Te Te Te Ga Ga Te Te Te Te Te Ga Ga Te Te Te Te Te Ga Ga Te Te Te Te Te Ga Ga Te Te Te Te Te Ga Ga Te Te Te Te Te Ga Ga Te Te Te Te Te Ga Ga Te Te Te Te Te Ga Ga Te Te Te Zr Zr Zr Zr Zr Zr Zr Zr Zr Zr Zr Zr Zr Zr Zr Zr Zr Zr Zr Zr Zr Zr Zr Zr Zr Zr Zr Zr Zr Zr Zr Zr Zr Zr Zr Zr Zr Zr Zr Zr Zr Zr Zr Zr Zr Zr Zr Zr Zr Zr Zr Zr Zr Zr Zr Zr Zr Zr Zr Zr Zr Zr Zr Zr Zr Zr Zr Zr Zr Zr", "substrate_atoms": 84, "positions_from_the_learned_potential_A": [[-3.43, 9.3, 6.82], [-0.0, 6.47, 6.74], [-5.19, 7.83, 8.14], [-1.67, 7.83, 8.14], [-3.43, 11.84, 8.42], [-0.0, 9.4, 9.53], [3.43, 6.61, 9.74], [-0.0, 5.33, 10.69], [-3.43, 10.47, 10.83], [-1.72, 12.02, 12.18], [1.72, 4.01, 12.18], [0.0, 0.0, 12.18], [3.43, 5.49, 13.54], [-0.0, 2.64, 13.66], [-3.43, 9.38, 14.7], [-0.0, 6.53, 14.82], [-5.15, 8.02, 16.19], [-1.72, 8.02, 16.19], [3.43, 4.01, 16.19], [-0.0, 1.48, 17.55], [3.43, 6.65, 17.67], [0.0, 5.37, 18.71], [-3.43, 10.54, 18.83], [-1.72, 12.02, 20.2], [1.72, 4.01, 20.2], [0.0, 0.0, 20.2], [3.43, 5.49, 21.56], [0.0, 2.64, 21.68], [-3.43, 9.38, 22.72], [-0.0, 6.53, 22.84], [-5.15, 8.02, 24.2], [-1.72, 8.02, 24.2], [3.43, 4.01, 24.2], [-0.0, 1.29, 25.67], [3.45, 6.6, 25.68], [-0.0, 5.02, 27.37], [-3.17, 10.66, 26.78], [-2.36, 13.26, 27.96], [2.24, 4.07, 28.41], [5.0, 7.95, 29.86], [1.41, 7.37, 29.94], [1.24, 1.69, 29.73], [3.43, 9.3, 6.82], [-0.0, 14.49, 6.74], [1.67, 7.83, 8.14], [5.19, 7.83, 8.14], [3.43, 11.84, 8.42], [-0.0, 1.38, 9.53], [-3.43, 6.61, 9.74], [-0.0, 13.35, 10.69], [3.43, 10.47, 10.83], [-1.72, 4.01, 12.18], [1.72, 12.02, 12.18], [0.0, 8.02, 12.18], [-3.43, 5.49, 13.54], [-0.0, 10.66, 13.66], [3.43, 9.38, 14.7], [-0.0, 14.55, 14.82], [1.72, 8.02, 16.19], [5.15, 8.02, 16.19], [3.43, 12.02, 16.19], [0.0, 9.5, 17.55], [-3.43, 6.65, 17.67], [0.0, 13.39, 18.71], [3.43, 10.54, 18.83], [-1.72, 4.01, 20.2], [1.72, 12.02, 20.2], [0.0, 8.02, 20.2], [-3.43, 5.49, 21.56], [-0.0, 10.66, 21.68], [3.43, 9.38, 22.72], [-0.0, 14.55, 22.84], [1.72, 8.02, 24.2], [5.15, 8.02, 24.2], [-3.43, 4.01, 24.2], [0.02, 9.46, 25.58], [-3.44, 6.59, 25.62], [0.18, 13.37, 27.4], [3.43, 10.44, 26.75], [-1.65, 3.31, 28.45], [0.97, 10.7, 27.98], [-2.43, 7.31, 28.88], [2.59, 12.61, 29.89], [-1.77, 10.98, 29.98], [-2.13, 5.69, 43.66], [-1.64, 8.55, 42.58], [-0.66, 6.27, 40.87], [-0.17, 9.13, 39.75], [-2.13, 5.69, 37.98], [-1.64, 8.56, 36.9], [-0.63, 6.25, 35.21], [-0.08, 9.17, 34.04], [-2.24, 5.58, 32.15], [-1.4, 8.37, 31.15], [-0.17, 1.1, 43.66], [0.32, 3.97, 42.58], [1.3, 1.69, 40.87], [1.79, 4.55, 39.75], [-0.17, 1.11, 37.98], [0.32, 3.98, 36.9], [1.35, 1.71, 34.99], [1.9, 4.53, 33.65], [-0.21, 1.0, 32.21], [0.28, 4.36, 30.43], [1.79, 12.56, 43.66], [-4.58, 7.41, 42.58], [-3.6, 5.12, 40.87], [-3.11, 7.99, 39.75], [1.79, 12.56, 37.98], [-4.58, 7.41, 36.9], [-3.54, 5.14, 35.19], [-3.02, 7.95, 33.87], [1.81, 12.56, 32.65], [-4.45, 7.42, 30.86], [3.75, 7.98, 43.66], [4.24, 10.84, 42.58], [5.22, 8.56, 40.87], [-1.15, 3.41, 39.75], [3.75, 7.98, 37.98], [4.24, 10.85, 36.9], [5.29, 8.59, 35.05], [-1.05, 3.44, 33.76], [3.44, 7.96, 32.33], [4.33, 10.61, 31.01], [-1.15, 11.41, 43.66], [-0.66, 14.28, 42.58], [0.32, 11.99, 40.87], [0.81, 14.86, 39.75], [-1.15, 11.42, 37.98], [-0.66, 14.28, 36.9], [0.35, 12.06, 35.31], [0.85, 14.87, 33.83], [-1.03, 11.52, 32.67], [-0.25, 13.66, 30.43], [0.81, 6.83, 43.66], [1.3, 9.7, 42.58], [2.28, 7.41, 40.87], [2.77, 10.28, 39.75], [0.81, 6.84, 37.98], [1.3, 9.7, 36.9], [2.32, 7.38, 35.17], [2.81, 10.29, 33.98], [0.59, 6.74, 32.61], [1.15, 10.14, 30.88], [-4.09, 10.27, 43.66], [3.26, 5.12, 42.58], [-2.62, 10.85, 40.87], [4.73, 5.7, 39.75], [-4.09, 10.27, 37.98], [3.26, 5.12, 36.9], [-2.62, 10.88, 35.14], [4.77, 5.8, 33.87], [-3.95, 10.32, 32.16], [3.43, 5.33, 30.68]], "relaxed_positions_A": [[-3.43, 9.3, 6.82], [-0.0, 6.47, 6.74], [-5.19, 7.83, 8.14], [-1.67, 7.83, 8.14], [-3.43, 11.84, 8.42], [-0.0, 9.4, 9.53], [3.43, 6.61, 9.74], [-0.0, 5.33, 10.69], [-3.43, 10.47, 10.83], [-1.72, 12.02, 12.18], [1.72, 4.01, 12.18], [0.0, 0.0, 12.18], [3.43, 5.49, 13.54], [0.0, 2.64, 13.66], [-3.43, 9.38, 14.7], [0.0, 6.53, 14.82], [-5.15, 8.02, 16.19], [-1.72, 8.02, 16.19], [3.43, 4.01, 16.19], [0.0, 1.48, 17.55], [3.43, 6.65, 17.67], [0.0, 5.37, 18.71], [-3.43, 10.54, 18.83], [-1.72, 12.02, 20.2], [1.72, 4.01, 20.2], [0.0, 0.0, 20.2], [3.43, 5.49, 21.56], [0.0, 2.64, 21.68], [-3.43, 9.38, 22.72], [0.0, 6.53, 22.84], [-5.15, 8.02, 24.2], [-1.72, 8.02, 24.2], [3.43, 4.01, 24.2], [0.0, 1.3, 25.66], [3.44, 6.62, 25.69], [0.03, 4.93, 27.28], [-3.18, 10.59, 26.78], [-2.42, 13.12, 27.91], [2.19, 3.97, 28.39], [4.92, 7.98, 29.88], [1.38, 7.36, 29.96], [1.25, 1.66, 29.87], [3.43, 9.3, 6.82], [-0.0, 14.49, 6.74], [1.67, 7.83, 8.14], [5.19, 7.83, 8.14], [3.43, 11.84, 8.42], [-0.0, 1.38, 9.53], [-3.43, 6.61, 9.74], [-0.0, 13.35, 10.69], [3.43, 10.47, 10.83], [-1.72, 4.01, 12.18], [1.72, 12.02, 12.18], [0.0, 8.02, 12.18], [-3.43, 5.49, 13.54], [0.0, 10.66, 13.66], [3.43, 9.38, 14.7], [0.0, 14.55, 14.82], [1.72, 8.02, 16.19], [5.15, 8.02, 16.19], [3.43, 12.02, 16.19], [0.0, 9.5, 17.55], [-3.43, 6.65, 17.67], [0.0, 13.39, 18.71], [3.43, 10.54, 18.83], [-1.72, 4.01, 20.2], [1.72, 12.02, 20.2], [0.0, 8.02, 20.2], [-3.43, 5.49, 21.56], [0.0, 10.66, 21.68], [3.43, 9.38, 22.72], [0.0, 14.55, 22.84], [1.72, 8.02, 24.2], [5.15, 8.02, 24.2], [-3.43, 4.01, 24.2], [0.04, 9.54, 25.51], [-3.43, 6.61, 25.63], [0.12, 13.36, 27.51], [3.41, 10.48, 26.76], [-1.67, 3.32, 28.45], [0.93, 10.57, 28.01], [-2.35, 7.0, 29.08], [2.43, 12.57, 29.94], [-1.81, 10.95, 30.07], [-2.17, 5.68, 43.72], [-1.68, 8.55, 42.64], [-0.7, 6.26, 40.92], [-0.21, 9.13, 39.8], [-2.17, 5.69, 38.03], [-1.68, 8.55, 36.96], [-0.68, 6.27, 35.3], [-0.09, 9.17, 34.02], [-2.23, 5.44, 31.94], [-1.45, 8.36, 31.29], [-0.21, 1.1, 43.72], [0.28, 3.97, 42.64], [1.26, 1.68, 40.92], [1.75, 4.55, 39.8], [-0.21, 1.11, 38.03], [0.28, 3.97, 36.96], [1.27, 1.69, 35.07], [1.76, 4.48, 33.59], [-0.28, 1.07, 32.31], [0.26, 4.41, 30.4], [1.75, 12.55, 43.72], [-4.62, 7.4, 42.64], [-3.64, 5.12, 40.92], [-3.15, 7.98, 39.8], [1.75, 12.56, 38.03], [-4.62, 7.41, 36.96], [-3.68, 5.12, 35.31], [-3.05, 7.79, 33.81], [1.81, 12.57, 32.73], [-4.49, 7.37, 30.95], [3.71, 7.97, 43.72], [4.2, 10.84, 42.64], [5.18, 8.55, 40.92], [-1.19, 3.4, 39.8], [3.71, 7.98, 38.03], [4.2, 10.84, 36.96], [5.22, 8.54, 35.1], [-1.17, 3.46, 33.95], [3.41, 7.93, 32.39], [4.23, 10.61, 31.05], [-1.19, 11.41, 43.72], [-0.7, 14.27, 42.64], [0.28, 11.99, 40.92], [0.77, 14.85, 39.8], [-1.19, 11.41, 38.03], [-0.7, 14.28, 36.96], [0.23, 12.05, 35.36], [0.73, 14.86, 33.74], [-1.01, 11.55, 32.73], [-0.35, 13.7, 30.52], [0.77, 6.83, 43.72], [1.26, 9.69, 42.64], [2.24, 7.41, 40.92], [2.73, 10.27, 39.8], [0.77, 6.83, 38.03], [1.26, 9.7, 36.96], [2.25, 7.35, 35.23], [2.75, 10.26, 33.98], [0.55, 6.73, 32.65], [1.08, 10.08, 30.95], [-4.13, 10.26, 43.72], [3.22, 5.11, 42.64], [-2.66, 10.85, 40.92], [4.69, 5.69, 39.8], [-4.13, 10.27, 38.03], [3.22, 5.12, 36.96], [-2.71, 10.85, 35.2], [4.63, 5.77, 33.77], [-3.96, 10.25, 32.32], [3.37, 5.27, 30.69]], "largest_force_eV_per_A": 0.071}, "notes_on_the_results": {"warnings": ["The joined cell has rearranged, moving an atom of Te in Ga₂Te₅ by 2.8 Å, and another search could end elsewhere.", "The crystals have begun to react or mix, and the values include that. These atoms have lost at least half of their shortest bonds to their own crystal, and are bonded to the other: 1 Te of Ga₂Te₅ (from Ga to Zr) and 2 Te of Ga₂Te₅ (from Te to Zr)."]}, "run_times": ["structure search with the learned potential PET-MAD and D3 (154 atoms): 455 s on 16 vCPUs (AMD EPYC).", "r²SCAN+rVV10 potentials and edges of a bulk crystal in our DFT code (7 atoms): 7 s on 16 vCPUs (Intel Xeon).", "HSE06 band edges of a bulk crystal in our DFT code (7 atoms): 8 s on 16 vCPUs (AMD EPYC).", "r²SCAN+rVV10 relaxation of a slab in our DFT code, 3 runs (70 to 154 atoms): 53 to 1,519 s each on 16 vCPUs (AMD EPYC, Intel Xeon).", "r²SCAN+rVV10 single point of a slab in our DFT code (154 atoms): 298 s on 60 vCPUs (AMD EPYC).", "r²SCAN+rVV10 single point of a slab in our DFT code, 2 runs (70 to 84 atoms): 119 to 244 s each on 16 vCPUs (AMD EPYC)."]}